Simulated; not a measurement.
{"property": "energy of slip along a plane", "host": "InAs", "host_structure": "wurtzite", "slip": "slip by 1/3[1 -1 0 0] on (0 0 0 1), in the glide set", "series": ["The slip by 1/3[1 -1 0 0] on (0 0 0 1), in the glide set in wurtzite crystals", "Slip in wurtzite InAs"], "definition": "It's the generalised stacking-fault energy: the excess over the perfect crystal, for each unit of area, as the crystal above a plane slips on that below. Its highest value is the unstable fault energy, and isn't a dislocation's Peierls barrier. On the straight path the atoms and the cell relax only along the normal. No atom relaxes along the vector, and the plane keeps its smallest cell, so a lower route may exist. Where the plane has unlike gaps between its layers of atoms, the curve is for one of them, which the structure shows.", "method": "r²SCAN, with plane waves and PAW, in a leaning periodic cell of 12 atoms with no vacuum, and one slip plane in its 21 Å. The learned potential PET-MAD mapped 99 shifts, up to 0.9 Å to either side of the straight path. It found no route over 4% lower, and r²SCAN's top fell by under 2% when it was shaken and freed sideways. The plane waves faded out smoothly about a cutoff of 390 eV, with Gaussian smearing of 0.05 eV, and energies are taken to zero width. It was relaxed on 6×6×2 k-points, and its energy is on 11×11×3. The DFT code's search for lower electronic states ran on each final structure, and included magnetic ones. HSE06, PBEsol and LDA repeated the highest points and the end as single points on r²SCAN's structures, at 300, 300 and 300 eV. The structures were scaled by 0.996 for PBEsol and 0.986 for LDA, which brings the pure host to that functional's own volume. HSE06 took the coarser mesh, and its energies add r²SCAN's change from that to the finer one. There is no spin–orbit coupling, and no vibration or temperature. Neighbours are listed out to 3.22 Å, or to 1.22 times the nearest one's distance if that is more.", "known_errors": "The energy of slip hasn't been checked against measurements. Cells half as long again moved six curves' tops by 0.3% on average. A search on a wider grid, with about four times the points, found no lower unbroken path for any of 20 curves drawn at random.", "doubts": ["Some of these results are doubtful; see the notes after them."], "geometry_r2SCAN": {"vector_in_the_printed_cells_ang": [0.0, 2.489, 0.0], "its_length_ang": 2.489, "gap_between_the_atomic_planes_ang": 0.89}, "straight_path": {"highest_energy_mJ_per_m2": {"r2SCAN": 1022, "HSE06": 1043, "PBEsol": 1007, "LDA": 1066}, "agreement": "The methods agree on the sign. They span 59, or 6% of their mean size.", "its_share_of_the_vector": 0.5, "steepest_slope_r2SCAN_GPa": 13.45, "curve_r2SCAN": {"share_of_the_vector": [0.1, 0.2, 0.3, 0.4, 0.5, 0.6, 0.7, 0.8, 0.9, 1.0], "energy_mJ_per_m2": [169, 493, 783, 965, 1022, 956, 766, 471, 142, -29.8], "restoring_stress_GPa": [11.66, 13.09, 9.43, 4.67, -0.18, -5.01, -9.72, -13.31, -11.84, 0.0], "expansion_along_the_normal_ang": [0.04, 0.13, 0.24, 0.29, 0.31, 0.29, 0.23, 0.12, 0.02, -0.02], "gap_on_the_mesh_eV": [0.24, 0.02, 0.01, 0.02, 0.02, 0.02, 0.02, 0.03, 0.25, 0.42], "shortest_distance_across_the_plane_ang": ["As–In 2.56", "As–In 2.52", "As–In 2.51", "As–In 2.50", "As–In 2.50", "As–In 2.50", "As–In 2.50", "As–In 2.52", "As–In 2.55", "As–In 2.64"]}, "at_the_highest_point_r2SCAN": {"on_the_coarser_mesh_mJ_per_m2": 1009, "nearest_inequivalent_atoms": [{"element": "As", "height_ang": -4.13, "neighbours_ang": "3 In at 2.642, 1 In at 2.651", "bader_charge_e": -0.84}, {"element": "In", "height_ang": -3.25, "neighbours_ang": "1 As at 2.617, 3 As at 2.642", "bader_charge_e": 0.88}, {"element": "As", "height_ang": -0.63, "neighbours_ang": "2 In at 2.499, 1 In at 2.617", "bader_charge_e": -0.87}, {"element": "In", "height_ang": 0.63, "neighbours_ang": "2 As at 2.499, 1 As at 2.615", "bader_charge_e": 0.82}, {"element": "As", "height_ang": 3.25, "neighbours_ang": "1 In at 2.615, 3 In at 2.646", "bader_charge_e": -0.84}, {"element": "In", "height_ang": 4.15, "neighbours_ang": "4 As at 2.645", "bader_charge_e": 0.85}], "cell_ang": [[4.311, 0.0, 0.0], [2.155, 3.733, 0.0], [0.0, 1.244, 21.564]], "atoms_ang": ["In 2.155 1.244 0.358", "As 2.155 1.244 3.008", "In 4.311 2.489 3.894", "As 4.311 2.489 6.511", "In 2.155 2.489 7.775", "As 2.155 2.489 10.390", "In 4.311 3.733 11.289", "As 4.311 3.733 13.932", "In 2.155 2.489 14.834", "As 2.155 2.489 17.478", "In 4.311 3.733 18.377", "As 4.311 3.733 21.023"]}}, "energy_at_the_straight_path's_end_mJ_per_m2": {"r2SCAN": -29.8, "HSE06": -27.2, "PBEsol": -32.0, "LDA": -35.8}, "perfect_crystal_r2SCAN": {"space_group": "P6_3mc (186)", "unstrained_cell_to_which_the_indices_refer": {"a_ang": 4.311, "b_ang": 4.311, "c_ang": 7.084, "alpha": 90.0, "beta": 90.0, "gamma": 120.0}, "bulk_modulus_at_fixed_shape_and_sites_GPa": 57, "unstrained_gap_eV": 0.14, "atoms": [{"element": "In", "neighbours_ang": "3 As at 2.643, 1 As at 2.652", "bader_charge_e": 0.86}, {"element": "As", "neighbours_ang": "3 In at 2.643, 1 In at 2.652", "bader_charge_e": -0.86}]}, "notes_on_the_results": {"doubts": ["In HSE06 the DFT code warned of gap_may_close. That is a numerical caution on a cell with little or no gap, and not a finding."]}, "run_times": ["r²SCAN relaxation of the perfect crystal, in the DFT code (4 atoms): 15 s on 8 vCPUs (AMD EPYC).", "a search of paths of slip on the learned potential PET-MAD (8 atoms): 19 s on 16 vCPUs (AMD EPYC).", "r²SCAN single points of the perfect crystal, in the DFT code (12 atoms): 35 s on 8 vCPUs (AMD EPYC 9755).", "r²SCAN relaxations and single points along a slip, in the DFT code, 2 runs (12 atoms): 160 to 763 s each on 16 vCPUs (AMD EPYC 9755).", "HSE06 single points on r²SCAN's structures, in the DFT code (12 atoms): 277 s on 16 vCPUs (AMD EPYC 9755).", "PBEsol search for the perfect crystal's volume, in the DFT code (4 atoms): 21 s on 8 vCPUs (Intel Xeon).", "PBEsol single points on r²SCAN's structures, in the DFT code (12 atoms): 63 s on 16 vCPUs (AMD EPYC 9755).", "LDA search for the perfect crystal's volume, in the DFT code (4 atoms): 19 s on 8 vCPUs (Intel Xeon).", "LDA single points on r²SCAN's structures, in the DFT code (12 atoms): 64 s on 16 vCPUs (Intel Xeon 6975P-C)."]}